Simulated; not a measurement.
{"reaction": "BCl3 + AlI3 → BCl2I + AlClI2", "what": "Exchange of ligands in the gas: Cl on B changes places with I on the Al of AlI3.", "about": "One reaction of two uncharged molecules in the gas. The first is a precursor for atomic layer or chemical vapour deposition, a fragment of one or the product of its earlier exchanges, and the other a co-reactant, etchant, by-product or radical that it may meet. Such reactions run where doses overlap, and are only analogues of those on a surface. The reaction was listed by rule, so the same pair may react faster in another way, and its molecules may never have been made. Each is taken as a monomer, though some, such as BH3 and many of Al's, dimerise. Formulas show which atoms are joined, and no multiple bonds.", "method": {"program": "PySCF 2.15.1, in Gaussian basis sets with density fitting. Elements beyond Kr have scalar-relativistic core potentials, and lighter ones no relativity.", "search": "The learned potential OrbMol-v2 searched each molecule's shapes, conformers and spins. It sought the path from random guesses with the bonds half made, and by drawing the free molecules together, and followed each saddle down on both sides. Isomers of one complex are taken to interconvert freely.", "structures": "The lowest few forms of each molecule and the lowest path's saddles were relaxed in ωB97X-D3(BJ), in def2-TZVP with def2-SVP on C and H. So were that path's intermediates, and the reactants' complex and the deepest one where the potential binds them by over 34 kJ/mol, in one whole spin. That functional also gave the harmonic vibrations (by finite differences), the dipoles, the Mayer bond orders and the Hirshfeld charges, whose free atoms are spherical, spin-restricted Hartree–Fock ones.", "energies": "Single points on those structures in def2-TZVPD, with no counterpoise correction. ωB97M-V is the main method, and each molecule has the spin that is lowest in it. Open shells are unrestricted, and so is a singlet saddle, pair's complex or molecule with a partly filled d shell, where ωB97X-D3(BJ) finds that lower. Those states were tested for stability only in that functional, from which the others start. The d⁰ molecules of Cr, Ru and Os were tested too, unless a doubt says otherwise, but are taken as open shells only where all four functionals prefer that by 8 kJ/mol or more, since exact exchange favours it. Other singlet molecules are restricted and untested. r²SCAN has no exact exchange, and usually puts barriers too low. Spin–orbit coupling is left out, but for the levels of free O, OH and halogen atoms, which are from separate first-order PBE0 runs in our DFT code.", "CCSD(T)": "On restricted Hartree–Fock orbitals with a frozen core, in def2-TZVPP, plus MP2's change on going to def2-QZVPP. It isn't extrapolated to a complete basis. Transition metals' outer s and p shells, and the d shells of Ga to Br and In to I, are correlated in these valence bases with no counterpoise correction, which overbinds their saddles and complexes (by up to 26 kJ/mol, or 39%, in a few tests in MP2).", "thermal_terms": "Ideal gases at 1 bar, of rigid rotors with unscaled harmonic vibrations, each in one conformer. The entropy of modes under about 100 cm⁻¹ is damped by Grimme's formula. All the methods share these terms.", "rates": "Transition-state theory from the free reactants over each saddle, with Eckart's tunnelling. That is in series with their meeting, as hard spheres 5 Å across, and with the products' parting, by detailed balance with such a meeting (or for a single product, with its falling apart at kT/h). They're forward rates, in the limit of high pressure, with any complex in a steady state. An error of 10 kJ/mol changes one eightfold at 300 °C. The shared entropies' error can be tenfold too, and isn't in the spread."}, "known_errors": ["Against measurements on small molecules, ωB97M-V missed three of our five marks. Its reaction enthalpies are off by 7 kJ/mol on average (8%) in 27 cases with no transition metal, which passed, and by 20 (24%) in 14 with one, which missed. Its 16 rates of abstraction are off threefold on average, which passed. Its 12 other rates are off twentyfold, and their changes between like cases by 106%, which missed. The worst are its only two of transition metals: Ti(NMe2)4 with NH3 is ten million times too slow, for no known reason, and Fe(CO)4 with H2, which changes spin, 20,000 times too fast. Its 20 activation energies are off by 7 kJ/mol (42%), which missed. In that order CCSD(T), which lacks that Ti case, is off by 6%, 16%, elevenfold, eightfold and 21%. Four more cases have no calculated rate. Nearly all the rates are of silanes and germanes, and none is of Mo, W, Ru, Rh or Ir, nor of an exchange between centres, a silylation, an addition to an oxo or a transfer of O.", "In 47 random cases with a rate, most of them small, a separate search from other random starts gave one over ten times higher in 1 (2%), by 300,000 times, and over ten times lower in 2.", "DFT refines only the potential's lowest saddle for a stage, unless that fails. "], "molecules": {"BCl3": {"spin": "singlet", "reacting_bonds": ["B–Cl 1.74 Å, order 1.33"], "charges_e": ["B +0.16"], "dipole_D": 0.0, "symmetry_number": 6}, "AlI3": {"spin": "singlet", "reacting_bonds": ["Al–I 2.43 Å, order 1.29"], "charges_e": ["Al +0.35"], "dipole_D": 0.01, "symmetry_number": 6}, "BCl2I": {"spin": "singlet", "reacting_bonds": ["B–I 2.11 Å, order 1.32"], "charges_e": ["B +0.11"], "dipole_D": 0.08, "symmetry_number": 2}, "AlClI2": {"spin": "singlet", "reacting_bonds": ["Al–Cl 2.07 Å, order 1.26"], "charges_e": ["Al +0.41"], "dipole_D": 0.55, "symmetry_number": 2}}, "reaction_enthalpy_at_298_K_kJ_mol": {"ωB97M-V": 18.3, "PW6B95-D3(BJ)": 19.7, "PBE0-D3(BJ)": 20.2, "r²SCAN-D4": 16.7, "CCSD(T)": 15.4, "range": "4.8 kJ/mol, 27% of their mean size", "signs": "agree"}, "of_which_zero_point_kJ_mol": -0.8, "reaction_entropy_at_298_K_J_mol_K": 22.2, "ωB97M-V_reaction_free_energy_at_1_bar_kJ_mol": {"100 °C": 9.8, "200 °C": 7.3, "300 °C": 4.6, "400 °C": 2.0}, "paths": [{"whole_spin": "singlet", "tries": 192, "path": "The lowest found. A lower one may exist.", "stages": [{"saddle_between": "the reactants' complex and an intermediate with both the old and the new bonds, by descents in DFT", "imaginary_mode_cm-1": "106i", "enthalpy_over_the_free_reactants_at_298_K_kJ_mol": {"ωB97M-V": -14.2, "PW6B95-D3(BJ)": -17.3, "PBE0-D3(BJ)": -20.5, "r²SCAN-D4": -11.8, "CCSD(T)": -10.2, "range": "10.3 kJ/mol, 70% of their mean size", "signs": "agree"}, "of_which_zero_point_kJ_mol": 0.6, "entropy_at_298_K_J_mol_K": -165.5, "parting": ["B–Cl 1.85 Å, order 0.96", "Al–I 2.50 Å, order 0.99"], "forming": ["B–I 2.81 Å, order 0.34", "Al–Cl 2.39 Å, order 0.52"], "charge_on_the_first_reactants_atoms_e": 0.1, "structure_Å": "Cl 0.00 0.00 0.00; B -0.88 1.38 0.87; Cl -2.61 1.26 0.91; Cl 0.04 2.14 2.14; Al -0.30 0.91 -2.19; I 1.82 0.39 -3.29; I -0.53 3.20 -1.24; I -2.37 -0.08 -3.02"}, {"saddle_between": "an intermediate with both the old and the new bonds and the products' complex, by descents in DFT", "imaginary_mode_cm-1": "160i", "enthalpy_over_the_free_reactants_at_298_K_kJ_mol": {"ωB97M-V": -6.0, "PW6B95-D3(BJ)": -8.7, "PBE0-D3(BJ)": -11.4, "r²SCAN-D4": -4.1, "CCSD(T)": -4.9, "range": "7.3 kJ/mol, of values near zero", "signs": "agree"}, "of_which_zero_point_kJ_mol": -0.1, "entropy_at_298_K_J_mol_K": -162.6, "parting": ["B–Cl 2.50 Å, order 0.32", "Al–I 2.68 Å, order 0.61"], "forming": ["B–I 2.22 Å, order 0.97", "Al–Cl 2.16 Å, order 0.95"], "charge_on_the_first_reactants_atoms_e": -0.09, "structure_Å": "Cl 0.00 0.00 0.00; B 1.37 -0.94 -0.48; Cl 1.24 -2.39 -1.41; Cl 2.36 0.59 -2.20; Al 4.30 0.06 -1.42; I 5.72 1.94 -0.76; I 5.30 -1.90 -2.48; I 3.14 -0.81 0.84"}], "lowest_complexes_found": [{"what": "an intermediate with both the old and the new bonds", "enthalpy_over_the_free_reactants_at_298_K_kJ_mol": {"ωB97M-V": -12.5, "PW6B95-D3(BJ)": -15.9, "PBE0-D3(BJ)": -21.8, "r²SCAN-D4": -10.4, "range": "11.4 kJ/mol, 75% of their mean size", "signs": "agree"}, "entropy_at_298_K_J_mol_K": -157.3, "parting": ["B–Cl 1.96 Å, order 0.80", "Al–I 2.58 Å, order 0.79"], "forming": ["B–I 2.35 Å, order 0.78", "Al–Cl 2.28 Å, order 0.68"], "charge_on_the_first_reactants_atoms_e": -0.08}, {"what": "the products' complex", "enthalpy_over_the_free_reactants_at_298_K_kJ_mol": {"ωB97M-V": -15.1, "PW6B95-D3(BJ)": -18.8, "PBE0-D3(BJ)": -19.0, "r²SCAN-D4": -13.4, "range": "5.6 kJ/mol, 34% of their mean size", "signs": "agree"}, "entropy_at_298_K_J_mol_K": -144.1, "parting": ["B–Cl 4.19 Å, order 0.00", "Al–I 2.76 Å, order 0.49"], "forming": ["B–I 2.14 Å, order 1.14", "Al–Cl 2.10 Å, order 1.19"], "charge_on_the_first_reactants_atoms_e": -0.1}]}], "rates": {"°C": [100, 200, 300, 400], "log10_rate_constant_cm3_per_molecule_and_s": {"ωB97M-V": [-14.2, -14.4, -14.4, -14.4], "PW6B95-D3(BJ)": [-13.8, -14.0, -14.2, -14.2], "PBE0-D3(BJ)": [-13.5, -13.7, -13.9, -14.0], "r²SCAN-D4": [-14.5, -14.6, -14.6, -14.6], "CCSD(T)": [-14.4, -14.5, -14.6, -14.6], "range": [1.0, 0.9, 0.7, 0.6]}, "ωB97M-V_log10_chance_per_collision": [-4.6, -4.8, -4.9, -4.9], "ωB97M-V_limited_at_300_°C_by": "a saddle", "ωB97M-V_tunnelling_factor_at_the_highest_saddle": [1.0, 1.0, 1.0, 1.0]}, "doubts": ["Some of these results are doubtful; see the notes after them."], "notes_on_the_results": {"doubts": ["Its highest saddle lies below the free reactants in electronic energy, where transition-state theory overstates the rate. No barrier was sought on the way into the complex before it."]}, "run_times": ["search over shapes, conformers and spins, with the learned potential OrbMol-v2, 4 runs (4 atoms): 11 to 14 s each on 4 vCPUs (AMD EPYC).", "ωB97X-D3(BJ) relaxations and vibrations, and single points in four functionals, in PySCF (4 atoms): 66 s on 4 vCPUs (AMD EPYC).", "ωB97X-D3(BJ) relaxations and vibrations, and single points in four functionals, in PySCF, 3 runs (4 atoms): 74 to 127 s each on 8 vCPUs (AMD EPYC).", "search for a reaction's path, with the learned potential OrbMol-v2, 2 runs (8 atoms): 111 to 228 s each on 16 vCPUs (AMD EPYC).", "ωB97X-D3(BJ) saddle search and vibrations, and single points in four functionals, in PySCF, 2 runs (8 atoms): 1,532 to 2,099 s each on 16 vCPUs (AMD EPYC).", "ωB97X-D3(BJ) relaxation of a complex, its vibrations, and single points in four functionals, in PySCF, 2 runs (8 atoms): 788 to 871 s each on 16 vCPUs (AMD EPYC).", "CCSD(T) in a triple-zeta basis, and MP2 in that and a quadruple-zeta one, in PySCF, 2 runs (8 atoms): 2,478 to 2,808 s each on 32 vCPUs (AMD EPYC).", "CCSD(T) in a triple-zeta basis, and MP2 in that and a quadruple-zeta one, in PySCF (4 atoms): 63 s on 4 vCPUs (AMD EPYC).", "CCSD(T) in a triple-zeta basis, and MP2 in that and a quadruple-zeta one, in PySCF, 3 runs (4 atoms): 91 to 289 s each on 8 vCPUs (AMD EPYC)."]}